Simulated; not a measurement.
{"formula": "Nb2O3", "space_group": "R-3", "property": "effective masses", "method": {"name": "r²SCAN without spin–orbit coupling or phonons, as the bare bands' conductivity masses, averaged over each edge's carriers at 300 K", "program": "The DFT code and BoltzTraP2 26.3.1"}, "notes": ["A carrier's mass is the harmonic mean over directions.", "The distance to the next band is the least at one k-point, among the states within 0.1 eV of the edge.", "Coordinates of k are in the reciprocal axes of the conventional cell."], "caution": "Some of these results are doubtful; see the notes after them.", "structure": {"cell": {"a": 8.071, "c": 14.522}, "sites": [["Nb", "6c", 0, 0, 0.2218], ["Nb", "18f", 0.0204, 0.2087, 0.4226], ["O", "18f", 0.0228, 0.202, 0.6757], ["O", "18f", 0.0813, 0.2402, 0.1636]], "relaxed_in": "r²SCAN", "starting_structure": "a guess, made by putting other elements into another crystal's structure, and relaxing or resizing it with learned potentials"}, "values": {"electron_mass_mₑ": 5.3, "electron_masses_by_direction_mₑ": {"in the ab plane": 4.3, "along c": 9.2}, "electron_density_of_states_mass_mₑ": 17, "effective_density_of_conduction_states_at_300_K_per_cm3": 1.7e+21, "conduction_bottom_at": "near k = (0.47, −0.37, 0.88)", "distance_to_the_next_conduction_band_eV": 0.0, "hole_mass_mₑ": 1.1, "hole_masses_by_direction_mₑ": {"in the ab plane": 0.97, "along c": 1.4}, "hole_density_of_states_mass_mₑ": 1.1, "effective_density_of_valence_states_at_300_K_per_cm3": 2.9e+19, "valence_top_at": "Γ", "distance_to_the_next_valence_band_eV": 1.22}, "ground_state": {"method": "r²SCAN", "program": "dft", "energy_above_hull_meV_per_atom": 0, "magnetic_order": "none"}, "notes_on_the_results": {"notes": ["The conduction band comes within 0.02 eV of its bottom at a point near k = (0.03, 0.23, 0.6) too.", "The gap of these bands, 0.25 eV, is well under HSE06's with spin–orbit coupling, 0.49, so their edges may be other states than the real ones, or have other shapes.", "The remaining notes are on the crystal's structure and ground state.", "In r²SCAN, a gap as narrow as this crystal's is often half the real one, or less."], "on_the_method": {"known_error": "We have no test on bands as narrow as its electrons', whose masses depend strongly on the functional, and whose real carriers often hop as small polarons."}}, "run_times": {"this_property": ["r²SCAN single point with band energies, 6 runs (20 atoms, 80 k-points): from 5 s (bands at 32 k-points) to 23 s (bands at 320 k-points) on 16 vCPUs (AMD EPYC), summing to 92 s.", "r²SCAN single point with band energies (20 atoms, 80 k-points, bands at 1 k-point): 10 s on 4 vCPUs (AMD EPYC).", "BoltzTraP2, band interpolation and Boltzmann transport (20 atoms, 6 bands, 600 irreducible k-points): 20 s on 4 vCPUs (Intel Xeon).", "Together these used 27 vCPU-minutes."]}}